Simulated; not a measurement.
{"material": "amorphous Si₅₅Y₃₅Ta₁₀ oxynitride with 10% N", "family": "silicate, aluminate and oxynitride glasses", "design": {"Al": 0, "Mg": 0, "Sr": 0, "La": 0, "Y": 35, "Sc": 0, "Ta": 10, "Ti": 0, "nitrogen": 10}, "nominal_atomic_percent": {"Si": 19.74, "Y": 12.56, "Ta": 3.59, "O": 57.69, "N": 6.41}, "method": "One small cell of this glass, which a learned potential quenched from the melt. r²SCAN in the DFT code relaxed the atoms without spin, in a cell whose volume the potential had set, and HSE06 was run on the result. A gap lies between a cell's highest filled and lowest empty levels at Γ, so tail and defect states count. The formation energy is from the elements' crystals and O₂ and N₂ molecules, with no correction. The quench is many orders of magnitude faster than any real melt's, and the glass has no hydrogen or pores, so a deposited film may be denser or lighter. This composition may crystallise, unmix or lose nitrogen when it is really melted.", "check_against_measurements": "None of these values has been checked against measurements.", "atoms_in_the_cell": {"N": 5, "O": 47, "Si": 16, "Ta": 3, "Y": 10}, "shows_crystalline_order": false, "formation_energy_ev_per_atom": -3.012, "r2scan_gap_ev": 3.847, "hse06_gap_ev": 4.839, "relaxation": {"converged": true, "steps": 17, "energy_change_ev": -0.324, "largest_force_left_ev_per_angstrom": 0.04}, "structure_from_the_learned_potential": {"cubic_cell_side_angstrom": 10.36, "positions_angstrom": {"N": [[0.025, 0.79, 8.361], [0.035, 5.399, 5.325], [8.243, 7.11, 1.845], [7.535, 2.355, 1.278], [5.666, 6.028, 2.69]], "O": [[4.229, 8.946, 4.241], [2.571, 0.221, 6.399], [8.233, 0.473, 6.651], [7.842, 5.71, 4.207], [6.812, 8.246, 3.764], [4.458, 3.425, 10.277], [8.147, 5.242, 6.768], [8.003, 10.078, 0.788], [1.203, 7.006, 8.288], [0.109, 6.38, 0.221], [4.588, 1.752, 6.874], [1.728, 3.936, 3.684], [9.509, 0.647, 2.782], [2.887, 6.589, 4.414], [2.434, 2.143, 8.398], [8.777, 7.134, 8.812], [7.067, 0.788, 3.269], [3.71, 4.013, 5.669], [3.625, 6.518, 7.557], [6.025, 1.225, 9.614], [5.989, 2.843, 5.085], [9.977, 2.483, 0.308], [1.598, 0.362, 0.584], [5.438, 8.517, 0.991], [9.594, 3.391, 3.493], [4.53, 0.76, 1.662], [3.351, 5.252, 1.388], [5.207, 3.02, 2.653], [2.359, 1.07, 3.927], [8.647, 4.649, 1.04], [3.242, 7.481, 10.041], [9.418, 2.822, 6.799], [0.14, 0.576, 5.541], [5.687, 4.199, 7.452], [8.122, 3.547, 9.031], [2.502, 5.003, 9.309], [6.091, 9.884, 5.521], [3.09, 8.023, 2.161], [3.87, 10.277, 8.633], [10.207, 4.885, 8.319], [2.0, 3.049, 0.728], [5.776, 6.196, 10.052], [8.829, 7.738, 5.558], [5.586, 7.127, 5.789], [1.653, 8.974, 4.417], [6.375, 8.494, 8.418], [0.131, 5.74, 2.642]], "Si": [[8.102, 0.783, 1.949], [3.037, 4.155, 0.213], [3.298, 1.008, 7.616], [2.7, 6.571, 8.856], [5.036, 3.303, 6.342], [8.551, 3.25, 0.23], [7.15, 6.773, 3.067], [5.64, 8.435, 4.931], [9.663, 1.183, 6.931], [2.884, 8.075, 3.757], [9.449, 6.033, 1.449], [8.886, 6.143, 5.504], [1.677, 0.128, 5.065], [10.175, 6.407, 8.983], [0.255, 4.642, 3.838], [8.925, 4.091, 7.69]], "Ta": [[1.044, 1.59, 9.668], [5.518, 2.114, 0.778], [4.743, 6.775, 1.114]], "Y": [[0.89, 2.042, 2.526], [3.895, 4.67, 3.491], [3.532, 9.574, 0.404], [7.336, 3.503, 3.437], [5.996, 6.337, 7.752], [8.433, 9.749, 4.711], [2.139, 5.515, 6.179], [4.908, 0.997, 3.917], [6.254, 0.095, 7.752], [7.453, 8.216, 10.287]]}}, "structure_relaxed_by_dft": {"cubic_cell_side_angstrom": 10.36, "positions_angstrom": {"N": [[10.267, 0.854, 8.335], [0.075, 5.476, 5.356], [8.34, 7.16, 1.859], [7.519, 2.41, 1.277], [5.902, 5.741, 2.64]], "O": [[4.189, 8.949, 4.081], [2.505, 0.273, 6.504], [8.158, 0.573, 6.553], [7.924, 5.754, 4.242], [6.769, 8.197, 3.731], [4.487, 3.316, 10.193], [8.17, 5.347, 6.826], [7.796, 10.121, 0.881], [1.343, 6.968, 8.366], [0.201, 6.376, 0.26], [4.528, 1.833, 6.864], [1.711, 3.907, 3.7], [9.47, 0.657, 2.766], [2.896, 6.641, 4.228], [2.421, 2.117, 8.482], [8.951, 7.308, 8.826], [7.038, 0.871, 3.313], [3.512, 4.169, 5.823], [3.707, 6.418, 7.68], [6.223, 1.314, 9.449], [5.618, 3.085, 4.902], [9.992, 2.489, 0.398], [1.55, 0.183, 0.334], [5.434, 8.215, 1.106], [9.55, 3.433, 3.543], [4.628, 0.592, 1.473], [3.518, 5.104, 1.434], [5.103, 2.888, 2.508], [2.332, 1.023, 3.966], [8.703, 4.684, 1.077], [3.436, 7.217, 10.166], [9.361, 2.909, 6.775], [0.102, 0.663, 5.529], [5.717, 4.226, 7.376], [8.175, 3.586, 9.059], [2.494, 4.859, 9.429], [6.027, 9.858, 5.458], [2.551, 8.429, 2.164], [3.972, 10.292, 8.622], [10.217, 4.943, 8.361], [2.074, 2.879, 0.851], [6.169, 6.046, 9.97], [8.81, 7.797, 5.612], [5.444, 7.14, 5.724], [1.623, 8.939, 4.687], [6.39, 8.487, 8.436], [0.179, 5.738, 2.688]], "Si": [[8.052, 0.848, 1.988], [3.079, 3.994, 0.307], [3.31, 1.043, 7.676], [2.776, 6.393, 8.973], [4.875, 3.403, 6.347], [8.587, 3.298, 0.257], [7.239, 6.753, 3.053], [5.555, 8.426, 4.841], [9.584, 1.268, 6.89], [2.737, 8.179, 3.701], [9.538, 6.057, 1.484], [8.924, 6.202, 5.537], [1.648, 0.15, 5.16], [10.257, 6.457, 9.031], [0.256, 4.649, 3.89], [8.942, 4.165, 7.717]], "Ta": [[0.974, 1.557, 9.65], [5.569, 1.999, 0.638], [5.036, 6.429, 0.97]], "Y": [[0.826, 2.079, 2.607], [3.923, 4.558, 3.578], [3.448, 9.371, 0.428], [7.215, 3.645, 3.315], [6.029, 6.377, 7.663], [8.381, 9.754, 4.696], [2.167, 5.866, 6.138], [4.856, 0.998, 3.757], [6.197, 0.05, 7.691], [7.547, 8.249, 10.284]]}}, "run_times": ["a learned potential's quench at 7 K/ps in LAMMPS, 4 melts to a run, 4 runs (398 to 401 atoms): 3,044 to 3,088 s each on 4 vCPUs (Intel Xeon).", "a learned potential's quench of 6 small cells in LAMMPS (81 atoms): 269 s on 4 vCPUs (AMD EPYC).", "r²SCAN relaxation, 6 runs (78 to 81 atoms): 27 to 185 s each on 16 vCPUs (AMD EPYC, Intel Xeon).", "r²SCAN single point, 6 runs (78 to 81 atoms): 11 to 15 s each on 16 vCPUs (Intel Xeon).", "HSE06 single point, 6 runs (78 to 81 atoms): 28 to 38 s each on 16 vCPUs (Intel Xeon)."]}